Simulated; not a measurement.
{"property": "how strain changes a point defect's energies", "host": "α-quartz", "formula": "SiO2", "defect": "Mg on a site of Si paired with Sn on a site of Si", "symbol": "Mg_Si–Sn_Si", "method": "Plane-wave PAW DFT, in a supercell of 144 sites with one k-point away from Γ, Gaussian smearing of 0.01 eV and no symmetry, at 0 K and without vibrations, dispersion or spin–orbit coupling. Each charge starts from its own lowest site, structure and spin, which a search of many sites, rebonded shapes and random moves had found in r²SCAN and HSE06, without strain and with an older build. HSE06 relaxed the atoms to 0.005 eV/Å without strain, and to 0.01 at each strain of the series. DD-r²SCAN, r²SCAN and HSEsol each moved the atoms again, without strain. Each method has its own lattice and elastic constants, and its cutoff's middle is 510 eV in HSE06, 570 eV in DD-r²SCAN, 570 eV in r²SCAN and 570 eV in HSEsol. DD-r²SCAN is a dielectric-dependent global hybrid on r²SCAN, whose 41.7% of exact exchange is the inverse of r²SCAN's optical permittivity. G₀W₀ gives only the slope of the host's gap, on r²SCAN's orbitals and lattice and among 4×4×2 k-points, and warned that its gap or screening isn't converged. Each relaxed cell was searched for lower electronic states, with an open shell's net spin held. A strained one starts from the unstrained structure and magnetic order, so another form may come lower under strain. Dipoles come from the stress less the perfect supercell's, averaged over the defect's own symmetry. Charged formation energies have Kumagai and Oba's correction, with r²SCAN's static permittivity and its slope in the strain. Their dipoles take the band edge's own slope, in place of the program's estimated offset.", "known_error": "Against measurements, and as a share of their mean size, HSE06 missed the volumes of 12 dopants in Si, Ge, GaAs and diamond by 20% on average, the pressure shifts of 16 levels in Si, Ge, GaAs and InP by 19%, and the traceless dipoles of 6 defects in Si and diamond by 26%, with every clear sign right. Most of those levels' shifts are largely the band's own. No other host was checked, and so no oxide or nitride.", "definitions": "Strain and stress are positive in tension. The conventional cell's a lies along x and its b in the plane of x and y, and tensors are listed as xx, yy, zz, yz, xz and xy. The elastic dipole is minus the formation energy's slope in the strain, with the atoms' chemical potentials fixed. The relaxation volume is that energy's slope in the pressure, where 1 Å³ is 6.24 meV/GPa. It's the crystal's change of volume at a fixed number of sites. An atom's listed neighbours are only its nearest, and may leave out bonds that are over about a tenth longer. A charged defect's values depend on where its electrons go, and have the Fermi level tied to the valence band's top unless they name the conduction band. Where a strain splits either edge, dipoles and slopes take its mean, while the series takes the highest valence state and the lowest conduction one. Under biaxial strain the crystal is a film on the named plane with a free face, and under uniaxial stress a bar along the named direction with free sides, both by linear elasticity. Slopes are for the printed orientation under each equivalent plane or direction. The series takes at each sign the one that lowers the energy most, as if the defect could turn. Each charge is oriented and turned by itself, so the difference of two charges' printed slopes needn't be a level's. The values hold only for the printed form and its copies under the host's symmetry. Any form on an unlike site or along an unlike bond wasn't strained, though it can lie close in energy and have slopes of the other sign.", "notes": ["In this host relaxation volumes, and the slopes that follow from them, can depend on the supercell's size. In r²SCAN a larger supercell changed 5 of 14 tested states' relaxation volumes in this host by 12 to 26%.", "A charged state's volume from the pressure series' energies is rough in this host. A level that involves a strongly relaxed state can depend on the cell. ", "By the search it can also take the charge 0 and +2, at which it wasn't strained.", "All the methods share a supercell and k-point that needn't have the host's symmetry. Where an unpaired electron has nearly equal orbitals to choose from, that can pick one or turn the dipole.", "DD-r²SCAN has no value for the charge -1, since an atom moved 0.54 Å from HSE06's structure."], "host_crystal": {"space_group": "P3_221", "a_b_c_Å": {"HSE06": [4.982, 4.982, 5.467], "DD-r²SCAN": [4.904, 4.904, 5.392], "r²SCAN": [4.919, 4.919, 5.416], "HSEsol": [4.932, 4.932, 5.418]}, "volume_per_atom_Å3": {"HSE06": 13.06, "DD-r²SCAN": 12.48, "r²SCAN": 12.61, "HSEsol": 12.68}, "bulk_modulus_GPa": {"HSE06": 32, "DD-r²SCAN": 36, "r²SCAN": 38, "HSEsol": 31}, "elastic_constants_in_HSE06_GPa": {"C11": 87, "C12": -3, "C13": 7, "C14": 20, "C24": -20, "C33": 94, "C44": 55, "C56": 20, "C66": 45}, "band_gap_eV": {"HSE06": 7.7, "DD-r²SCAN": 10.63, "r²SCAN": 6.61, "HSEsol": 7.73}, "gap_under_pressure_meV_per_GPa": {"HSE06": 105.0, "DD-r²SCAN": 129.0, "r²SCAN": 93.1, "HSEsol": 104.0, "G₀W₀": 77.2}, "dipole_to_add_per_unit_charge_for_the_conduction_band_in_HSE06_eV": [3.5, 3.5, 3.0, 0.0, 0.0, 0.0]}, "states": [{"charge": -1, "net_spin_μB": 1, "structure_in_HSE06": {"point_group_within_0.04_Å": "1", "in_words": "One Sn has 4 O at 1.91 to 1.94 Å, and lies 0.37 Å from a site of Si, which in the perfect crystal has 4 neighbours at a mean 1.61 Å. One Mg has 4 O at 1.83 to 2.00 Å, and lies 0.60 Å from a site of Si, which in the perfect crystal has 4 neighbours at a mean 1.61 Å. One O lies between the sites, with 1 Sn at 1.94 Å and 1 Mg at 2.00 Å. A site of O, which in the perfect crystal has 2 neighbours at a mean 1.61 Å, is empty, with 1 Sn at 1.28 Å and 1 Mg at 2.16 Å from its middle. The host's other largest moves are O by 0.68 Å, O by 0.52 Å, O by 0.43 Å and O by 0.38 Å. The largest moments, in μB, are 0.61 on O and 0.31 on O.", "nearest_atoms_Å": ["Sn -1.45 -0.07 0.66", "Mg 1.26 0.70 -1.10", "O 0.33 -0.60 0.12", "O 2.87 0.87 -0.25", "O -0.03 1.99 -1.40", "O -2.75 0.60 -0.55", "O 0.85 -0.83 -2.17", "O -2.26 -1.58 1.52", "O -1.44 1.22 2.09", "O 5.10 -0.18 0.41", "O -1.74 3.75 -2.23"]}, "Bader_charges_and_volumes_in_HSE06": "Sn +2.59 e and 12.7 Å³; Mg +1.75 e and 5.2 Å³; O -0.88 e and 16.8 Å³; the perfect host's O -1.68 e and 18.2 Å³; the perfect host's Si +3.35 e and 2.7 Å³", "elastic_dipole_eV": {"HSE06": [8.2, 2.7, -1.8, 0.7, 6.2, 1.4], "r²SCAN": [9.3, 3.6, -0.5, 0.9, 6.3, 1.0], "HSEsol": [8.0, 2.5, -2.7, 1.3, 6.7, 1.5]}, "relaxation_volume_Å3": {"HSE06": 17.0, "r²SCAN": 19.0, "HSEsol": 15.4}, "relaxation_volume_with_the_Fermi_level_at_the_conduction_band_Å3": {"HSE06": 0.1, "r²SCAN": 4.1, "HSEsol": -1.2}, "slopes_of_the_formation_energy": {"meV_per_%_of_biaxial_strain": {"(0 0 1)": {"HSE06": -112, "r²SCAN": -129, "HSEsol": -108}}, "meV_per_%_of_strain_under_uniaxial_stress": {"[1 0 0]": {"HSE06": -80, "r²SCAN": -84, "HSEsol": -74}, "[1 1 0]": {"HSE06": -33, "r²SCAN": -30, "HSEsol": -25}, "[0 1 0]": {"HSE06": -48, "r²SCAN": -48, "HSEsol": -45}}}}, {"charge": -2, "net_spin_μB": 0, "structure_in_HSE06": {"point_group_within_0.1_Å": "1", "in_words": "One Sn has 4 O at 1.85 to 1.95 Å, and lies 0.31 Å from a site of Si, which in the perfect crystal has 4 neighbours at a mean 1.61 Å. One Mg has 4 O at 1.87 to 1.92 Å, and lies 0.37 Å from a site of Si, which in the perfect crystal has 4 neighbours at a mean 1.61 Å. One O lies between the sites, with 1 Sn at 1.85 Å and 1 Mg at 1.92 Å. A site of O, which in the perfect crystal has 2 neighbours at a mean 1.61 Å, is empty, with 1 Sn at 1.32 Å and 1 Mg at 1.95 Å from its middle. The host's other largest moves are O by 0.66 Å, O by 0.46 Å, O by 0.46 Å and O by 0.45 Å.", "nearest_atoms_Å": ["Sn 0.69 -1.22 -0.66", "O -0.57 0.10 -0.33", "Mg -0.17 1.24 1.17", "O -0.81 2.87 0.50", "O -1.11 0.51 2.63", "O 1.68 1.09 1.54", "O 1.93 -2.01 0.59", "O -0.21 -2.81 -1.32", "O 1.94 -0.75 -2.09", "O -2.73 4.34 -0.30"]}, "Bader_charges_and_volumes_in_HSE06": "Sn +2.53 e and 13.1 Å³; Mg +1.75 e and 4.9 Å³; O -1.30 e and 19.1 Å³", "elastic_dipole_eV": {"HSE06": [4.6, 8.8, 2.4, -2.5, -1.5, -3.3], "DD-r²SCAN": [4.6, 9.9, 2.9, -2.6, -1.8, -3.3], "r²SCAN": [5.1, 9.5, 3.6, -2.6, -1.5, -3.1], "HSEsol": [3.9, 8.5, 2.0, -2.6, -1.8, -3.1]}, "relaxation_volume_Å3": {"HSE06": 27.4, "DD-r²SCAN": 26.8, "r²SCAN": 26.4, "HSEsol": 26.0}, "relaxation_volume_with_the_Fermi_level_at_the_conduction_band_Å3": {"HSE06": -6.3, "DD-r²SCAN": -14.6, "r²SCAN": -3.4, "HSEsol": -7.4}, "slopes_of_the_formation_energy": {"meV_per_%_of_biaxial_strain": {"(0 0 1)": {"HSE06": -130, "DD-r²SCAN": -140, "r²SCAN": -138, "HSEsol": -122}}, "meV_per_%_of_strain_under_uniaxial_stress": {"[1 0 0]": {"HSE06": -50, "DD-r²SCAN": -40, "r²SCAN": -41, "HSEsol": -39}, "[1 1 0]": {"HSE06": -43, "DD-r²SCAN": -43, "r²SCAN": -39, "HSEsol": -38}, "[0 1 0]": {"HSE06": -94, "DD-r²SCAN": -96, "r²SCAN": -93, "HSEsol": -85}}}}], "levels": [{"transition": "(-1/-2)", "above_the_valence_band_eV": {"HSE06": 3.23, "r²SCAN": 2.57, "HSEsol": 3.25}, "growth_of_its_distance_from_the_valence_band_meV_per_GPa": {"HSE06": 65, "r²SCAN": 46, "HSEsol": 66}, "growth_of_its_distance_from_the_conduction_band_meV_per_GPa": {"HSE06": 40, "r²SCAN": 47, "HSEsol": 38}}], "agreement_of_the_methods": "Each of the defect's volumes and slopes has 3 to 4 methods. Of the 14 that aren't close to zero, they differ on the sign of 1 (the volume of the charge -1 at the conduction band), and their range is a median 17% of the largest size. They agree on the order of the charges' volumes.", "series_in_HSE06": {"hydrostatic_pressure": {"volume_change_%": [-1.5, 0.0, 1.5], "pressure_GPa": [0.52, 0.0, -0.45], "band_gap_eV": [7.754, 7.702, 7.649], "charge_-1": {"change_in_formation_energy_meV": [54, 0, -50], "mean_distance_from_Sn_to_its_4_nearest_O_Å": [1.921, 1.921, 1.921], "mean_distance_from_Mg_to_its_4_nearest_O_Å": [1.897, 1.898, 1.898]}, "charge_-2": {"change_in_formation_energy_meV": [84, 0, -84], "mean_distance_from_Sn_to_its_4_nearest_O_Å": [1.92, 1.921, 1.921], "mean_distance_from_Mg_to_its_4_nearest_O_Å": [1.892, 1.894, 1.896]}, "(-1/-2)_above_the_valence_band_eV": [3.257, 3.227, 3.194]}, "biaxial_strain_on_(0 0 1)": {"strain_%": [-2.0, -1.0, 0.0, 1.0, 2.0], "stress_GPa": [-1.82, -0.88, 0.0, 0.78, 1.53], "volume_change_per_unit_strain": 1.85, "band_gap_eV": [7.834, 7.768, 7.702, 7.633, 7.55], "rise_of_the_valence_top_beyond_its_mean_slope_meV": [-1, -1, 0, 4, 21], "charge_-1": {"change_in_formation_energy_meV": [229, 114, 0, -112, -226], "mean_distance_from_Sn_to_its_4_nearest_O_Å": [1.92, 1.921, 1.921, 1.922, 1.923], "mean_distance_from_Mg_to_its_4_nearest_O_Å": [1.895, 1.896, 1.898, 1.9, 1.902]}, "charge_-2": {"change_in_formation_energy_meV": [258, 130, 0, -136, -292], "mean_distance_from_Sn_to_its_4_nearest_O_Å": [1.919, 1.92, 1.921, 1.922, 1.924], "mean_distance_from_Mg_to_its_4_nearest_O_Å": [1.889, 1.891, 1.894, 1.897, 1.9]}, "(-1/-2)_above_the_valence_band_eV": [3.256, 3.243, 3.227, 3.204, 3.161]}, "uniaxial_stress_along_[1 0 0]_unless_another_is_named": {"strain_%": [-1.0, 0.0, 1.0], "stress_GPa": [-0.8, 0.0, 0.8], "volume_change_per_unit_strain": 0.89, "band_gap_eV": [7.733, 7.702, 7.657], "rise_of_the_valence_top_beyond_its_mean_slope_meV": [0, 0, 13], "charge_-1": {"direction": ["[1 1 0]", null, "[1 0 0]"], "change_in_formation_energy_meV": [31, 0, -95], "mean_distance_from_Sn_to_its_4_nearest_O_Å": [1.922, 1.921, 1.923], "mean_distance_from_Mg_to_its_4_nearest_O_Å": [1.899, 1.898, 1.9]}, "charge_-2": {"direction": ["[1 1 0]", null, "[0 1 0]"], "change_in_formation_energy_meV": [45, 0, -122], "mean_distance_from_Sn_to_its_4_nearest_O_Å": [1.921, 1.921, 1.922], "mean_distance_from_Mg_to_its_4_nearest_O_Å": [1.894, 1.894, 1.896]}, "(-1/-2)_above_the_valence_band_eV": [3.241, 3.227, 3.201]}}, "run_times": ["HSE06 relaxation and search for lower states of the perfect supercell, in the DFT code (144 atoms): 24 s on one H200.", "HSE06 relaxation and search for lower states, in the DFT code, 2 runs (144 atoms): 27 to 32 s each on one H100.", "HSE06 relaxations and searches for lower states under strain of the perfect supercell, in the DFT code, 2 runs (144 atoms): 36 to 37 s each on one H100.", "HSE06 relaxations and searches for lower states under strain of the perfect supercell, in the DFT code, 3 runs (144 atoms): 38 to 68 s each on one H200.", "HSE06 relaxations and searches for lower states under strain, in the DFT code, 2 runs (144 atoms): 156 to 166 s each on one H100.", "DD-r²SCAN relaxation and search for lower states of the perfect supercell, in the DFT code (144 atoms): 47 s on one H200.", "DD-r²SCAN relaxation and search for lower states, in the DFT code, 2 runs (144 atoms): 63 to 94 s each on one H100.", "r²SCAN relaxation and search for lower states of the perfect supercell, in the DFT code (144 atoms): 97 s on 8 vCPUs (AMD EPYC).", "r²SCAN relaxation and search for lower states, in the DFT code, 2 runs (144 atoms): 154 to 292 s each on 8 vCPUs (AMD EPYC 9755).", "HSEsol relaxation and search for lower states of the perfect supercell, in the DFT code (144 atoms): 46 s on one H200.", "HSEsol relaxation and search for lower states, in the DFT code, 2 runs (144 atoms): 40 to 45 s each on one H100."]}